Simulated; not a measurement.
{"formula": "La2AgAl3", "space_group": "Cm", "property": "Bader charges", "method": {"name": "r²SCAN, with Bader's analysis of the density", "program": "our DFT code", "known_error": "In our tests on over 100 crystals, our DFT code's and VASP's mean charges of an element differed by 0.01 e in the median, and by about 0.3 e at most, in perchlorates, where our DFT code's match a calculation with all the electrons."}, "notes": ["Sites are numbered by element in the order of the structure's list, and are given only where an element's atoms differ by 0.05 e or more.", "A Bader charge is not an oxidation state: in a salt it's usually smaller, and in an alloy it also counts how the atoms share the space.", "Our own script averages the atoms' charges, and gives any maximum of the density on a bond between two like atoms of a non-metal or metalloid to those atoms.", "Electrons between the atoms, as in an electride, count as an atom's unless the density has a maximum there."], "caution": "The crystal's structure or ground state is in some doubt; see the notes after the results.", "values": {"mean_charges_e": {"La": 1.29, "Ag": -1.36, "Al": -0.41}, "charges_of_unlike_sites_e": {"La1": 1.26, "La2": 1.33, "Al1": -0.66, "Al2": -0.43, "Al3": -0.13}, "mean_basin_volumes_Å3": {"La": 24.4, "Ag": 27.5, "Al": 22.6}}, "structure": {"cell": {"a": 10.868, "b": 4.747, "c": 7.797, "beta": 134.23}, "sites": [["La", "2a", 0, 0, 0], ["La", "2a", 0.0878, 0, 0.5907], ["Ag", "2a", 0.3789, 0, 0.5715], ["Al", "2a", 0.3815, 0, 0.1896], ["Al", "2a", 0.7063, 0, 0.0183], ["Al", "2a", 0.7051, 0, 0.3918]], "relaxed_in": "r²SCAN", "starting_structure": "a guess, made by putting other elements into another crystal's structure, and relaxing or resizing it with learned potentials"}, "ground_state": {"method": "r²SCAN", "program": "our DFT code", "energy_above_hull_meV_per_atom": 13, "magnetic_order": "none"}, "notes_on_the_results": {"notes": ["The remaining notes are on the crystal's structure and ground state.", "Learned potentials relaxed some other structures of this formula and put them higher, and DFT didn't calculate them, so one may still be lower."]}, "run_times": {"this_property": ["Our DFT code, r²SCAN single point with Bader charges (6 atoms, 672 k-points): 30 s on 4 vCPUs (Intel Xeon)."]}}